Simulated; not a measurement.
{"series": "Defects on a site of O in monoclinic ZrO2, at the charge -1", "what_changes": "the guest", "about": "These values are gathered from the members' own records, and the series may have further members that aren't given here. A pair of members is compared in the methods that have both. The methods disagree on it if two put it in opposite orders, each by more than any stated margin, and it's otherwise too close to tell if one is within that margin. Signs are counted likewise. A percentage is null where the mean size is within the margin. Agreement between methods doesn't show that they're right.", "quantities": [{"quantity": "the relaxation volume with the Fermi level tied to the valence band's edge, in Å³", "methods_and_checks": ["Plane-wave PAW DFT, from supercells' stresses, with each method on its own lattice. Against measurements, and as a share of their mean size, HSE06 missed the volumes of 12 dopants in Si, Ge, GaAs and diamond by 20% on average, the pressure shifts of 16 levels in Si, Ge, GaAs and InP by 19%, and the traceless dipoles of 6 defects in Si and diamond by 26%, with every clear sign right. Most of those levels' shifts are largely the band's own. No other host was checked, and so no oxide or nitride."], "members": [{"member": "As on a site of O", "HSE06": 6.6, "DD-r²SCAN": 5.4, "r²SCAN": 5.8}, {"member": "Cl on a site of O", "note": "This volume depends on the supercell, as a larger one changed it by -1.3 Å³ in r²SCAN, or 11% of the host's volume per atom."}, {"member": "N on a site of O", "HSE06": 2.0, "DD-r²SCAN": 3.5, "r²SCAN": 3.4}, {"member": "S on a site of O", "HSE06": 5.8, "DD-r²SCAN": 5.3, "HSEsol": 5.2}, {"member": "Se on a site of O", "HSE06": 8.2, "DD-r²SCAN": 7.9, "r²SCAN": 7.6}, {"member": "Te on a site of O", "HSE06": 14.5, "DD-r²SCAN": 14.5, "r²SCAN": 14.5}]}]}